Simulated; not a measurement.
{"formula": "ScNi2Al2", "space_group": "P4/nmm", "property": "plasma frequency and Fermi velocity", "method": {"name": "r²SCAN", "program": "The DFT code and BoltzTraP2 26.3.1", "known_error": "In our tests on 28 metals, its plasma frequencies missed the measured ones by 13% in the median and were mostly too high, most of all in the magnets Fe and FeSn, at 1.7 and 2.6 times the measured."}, "notes": ["BoltzTraP2 interpolated the bands from 845 irreducible k-points. The sums over the Fermi surface are at 300 K, without spin–orbit coupling. The plasma frequency is Drude's, unscreened. All electrons are taken to have one mean free path λ, which isn't calculated. Correlations that make electrons heavier are left out."], "structure": {"origin_choice": 2, "cell": {"a": 3.799, "c": 10.389}, "sites": [["Sc", "2c", 0.25, 0.25, 0.2605], ["Ni", "2a", 0.75, 0.25, 0], ["Ni", "2c", 0.25, 0.25, 0.643], ["Al", "2b", 0.75, 0.25, 0.5], ["Al", "2c", 0.25, 0.25, 0.867]], "relaxed_in": "r²SCAN", "starting_structure": "a guess, made by putting other elements into a known structure and scaling its cell"}, "values": {"plasma_frequency_eV": 4.4, "rms_fermi_velocity_1e5_m_per_s": 4.57, "resistivity_times_mean_free_path_1e-16_ohm_m2": 11.8, "lowest_plasma_frequency_eV": 2.69, "highest_plasma_frequency_eV": 5.04, "resistivity_times_mean_free_path_along_best_axis_1e-16_ohm_m2": 8.92, "resistivity_times_mean_free_path_along_worst_axis_1e-16_ohm_m2": 34.4}, "ground_state": {"method": "r²SCAN", "program": "dft", "energy_above_hull_meV_per_atom": 138, "magnetic_order": "none"}, "notes_on_the_results": {"notes": ["The plasma frequency is 5.04 eV in the ab plane and 2.69 along c, with a root mean square of 4.40. On their own k-mesh, these sums have 0.53 states per eV and atom at the Fermi level.", "The resistivity times λ is 8.92 × 10⁻¹⁶ Ω m² in the ab plane and 34.4 along c, with a harmonic mean of 11.8."]}, "run_times": {"this_property": ["r²SCAN single point with band energies (10 atoms, 288 k-points, bands at 60 k-points): 16 s on 4 vCPUs (AMD EPYC).", "r²SCAN single point with band energies, 6 runs (10 atoms, 288 k-points): from 7 s (bands at 140 k-points) to 19 s (bands at 845 k-points) on 16 vCPUs (AMD EPYC), summing to 73 s.", "BoltzTraP2, band interpolation and Boltzmann transport, 4 runs (10 atoms, 10 bands): from 3 s (60 irreducible k-points) to 8 s (845 irreducible k-points) on 4 vCPUs (AMD EPYC), summing to 19 s.", "Together these used 22 vCPU-minutes."]}}